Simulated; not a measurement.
{"material": "R-3c LaAlO₃(10-14) on R3c BiAlO₃(11-20)", "family": "junctions of semiconductors and insulators", "design": {"substrate": "BiAlO3", "film": "LaAlO3", "fit": 1}, "method": "One abrupt interface between two stoichiometric slabs in vacuum, at 0 K, with the film strained to the substrate. Indices are on the axes of each space group's standard setting. Each crystal was relaxed beforehand in r²SCAN+rVV10 in VASP. The learned potential PET-MAD ranked its faces and endings, and with D3 chose the arrangement, and but for magnetic metals and some other magnets set the film's thinning and inner displacements and each slab's far face, which DFT holds as they are. r²SCAN+rVV10 in our DFT code (PAW, 480 eV, dipole correction) relaxed up to 6 Å on each side of the interface, and the same atoms of each slab alone, for up to three pairs of endings. The values are those of the pair with the highest work of separation less the cost of its two cuts, which is the potential's less what the bare slabs gain in DFT. Band edges are those of the unstrained bulk crystals in HSE06, plus any spin–orbit shift, lined up by the atoms' potentials in each slab's middle, and followed to the interface along any field there. The spin–orbit shifts of BiAlO₃ are HSE06's own, on that build. They're how far the whole zone's edges move, against the mean potential, when the coupling is turned on. The spin–orbit shifts of LaAlO₃ are from r²SCAN in VASP. For LaAlO₃, VASP's first run ended with a residual of over 0.02 in its density, so the shifts are a second's, which left the kinetic energy's density unmixed.", "check_against_measurements": {"summary": "The valence offsets were compared with published measurements on 103 pairs, whatever face was measured, and the conduction offsets on 40, many of them derived from measured gaps. They were 0.91 and 0.93 eV off (root mean square). Half of the valence offsets were within 0.38 eV, but 19 missed by over 1 eV, and the worst by 3.9 eV. Sorted afterwards, those with a face that is said to be made neutral by a partly filled plane, or with a warning of a field, did no better than predicting no change, and those with a gap of over 6 eV were about 1.2 eV off. The work and the dipole are unchecked. About a fifth of the library was added after this comparison: most of its magnets, ordered alloys and semimetals, every crystal of over 24 atoms, and those with Pr, Nd or a noble gas.", "properties": {"valence offset": {"bar": "missed, with a mean error in a change of 0.92 eV, against a bar of 0.35 and 1.76 for predicting no change", "least_change_taken_as_resolved": "0.95 eV"}, "conduction offset": {"bar": "missed, with a mean error in a change of 0.70 eV, against a bar of 0.35 and 1.42 for predicting no change", "least_change_taken_as_resolved": "0.95 eV"}}}, "known_limit": "Our DFT code often warns that a k-mesh, which is shifted off Γ, lacks the crystal's symmetry. For 107 bulk crystals with that warning, the HSE06 gaps were within 0.1 eV of VASP's. Its effect on the slabs is untested.", "warnings": ["Nothing tests how far the two crystals would react in time, or whether this interface could be grown. Other faces, endings or oxygen contents can give very different values."], "caution": "Some of these results are doubtful; see the notes after them.", "substrate": {"formula": "BiAlO3", "space_group": "R3c", "lattice_lengths_A": [5.351, 5.351, 13.242], "face": "(11-20)", "cells_in_the_ending": 1, "outer_planes_before_relaxing": "O₂, Bi₂Al₂O at 1.4 Å, O at 1.6 Å, O₄ at 2.7 Å (the cut goes through a plane of O₄, and leaves it partly filled, with O₂)", "on_the_relaxed_bare_face": "each element's outermost atom lies at a depth of 0.0 Å for O, 0.9 Å for Bi and 1.4 Å for Al", "hse06_gap_eV": 3.56, "r2scan_rvv10_gap_without_spin_orbit_coupling_eV": 3.33, "spin_orbit_coupling_included": true, "bare_ionisation_energy_eV": null, "bare_electron_affinity_eV": null}, "film": {"formula": "LaAlO3", "space_group": "R-3c", "lattice_lengths_A": [5.35, 5.35, 13.066], "face": "(10-14)", "cells_in_the_ending": 1, "outer_planes_before_relaxing": "O₂, La₂Al₂O₂ at 1.4 Å, O₄ at 2.7 Å (the cut goes through a plane of O₄, and leaves it partly filled, with O₂)", "on_the_relaxed_bare_face": "each element's outermost atom lies at a depth of 0.0 Å for O, 0.9 Å for La and 1.1 Å for Al", "note": "The lattice lengths are the unstrained crystal's, and the bare levels the strained film's.", "hse06_gap_eV": 5.29, "r2scan_rvv10_gap_without_spin_orbit_coupling_eV": 4.34, "spin_orbit_coupling_included": true, "bare_ionisation_energy_eV": 7.47, "bare_electron_affinity_eV": 2.18}, "fit": "1 cell of LaAlO₃(10-14) on 1 of BiAlO₃(11-20), with [1-210] along [1-10-1], in 40.9 Å² and 140 atoms; the film is strained by +1.1% and +0.1% in the plane and −0.1% along its normal", "values": {"valence_offset_eV": -0.28, "conduction_offset_eV": 1.46, "work_of_separation_J_per_m2": null, "shortest_distance_across_A": 1.87, "interface_dipole_eV": null, "alignment": "straddling (type I), with the lower conduction edge in BiAlO₃ and the higher valence edge in BiAlO₃"}, "standard_errors": {"work_of_separation_J_per_m2": null, "valence_offset_eV": 0.01, "conduction_offset_eV": 0.01, "interface_dipole_eV": null}, "definitions": {"valence_offset_eV": "The film's valence edge less the substrate's.", "conduction_offset_eV": "The film's conduction edge less the substrate's.", "work_of_separation_J_per_m2": "The energy to part the interface into two relaxed slabs, with the film still strained.", "shortest_distance_across_A": "The shortest distance between an atom of the substrate and one of the film.", "interface_dipole_eV": "How far joining raises the film's levels against the substrate's, from where a common vacuum level puts them.", "standard_errors": "Rough allowances for tied endings, a field in a slab, charge in r²SCAN's bands or a semimetal's gap on the k-mesh. They aren't statistical, and leave out the method's own error."}, "search": ["BiAlO₃ ends, before relaxing and in one cell of its face, in O₂, Bi₂Al₂O at 1.4 Å, O at 1.6 Å, O₄ at 2.7 Å (the cut goes through a plane of O₄, and leaves it partly filled, with O₂)", "LaAlO₃ ends, before relaxing and in one cell of its face, in O₂, La₂Al₂O₂ at 1.4 Å, O₄ at 2.7 Å (the cut goes through a plane of O₄, and leaves it partly filled, with O₂)"], "other_endings": null, "bonding": "shortest distance across 1.87 Å (O–Al, the film's atom first); contacts within 1.17 times their covalent radii and 0.7 Å of both atoms' shortest: O–Al 4.9 per nm² at 1.87 Å, Al–O 4.9 per nm² at 1.89–1.90 Å, O–Bi 2.4 per nm² at 2.49 Å, La–O 7.3 per nm² at 2.49–2.85 Å", "structure": {"cell_A": [[5.388, 0.0, 0.0], [0.073, 7.593, 0.0], [0.0, 0.0, 50.4]], "symbols": "O O O Bi Bi Al Al O O O O O O Bi Bi Al Al O O O O O O Bi Bi Al Al O O O O O O Bi Bi Al Al O O O O O O Bi Bi Al Al O O O O O O Bi Bi Al Al O O O O O O Bi Bi Al Al O O O O O La La Al Al O O O O O O La La Al Al O O O O O O La La Al Al O O O O O O La La Al Al O O O O O O La La Al Al O O O O O O La La Al Al O O O O O O La La Al Al O O O O", "substrate_atoms": 70, "positions_from_the_learned_potential_A": [[4.18, 2.32, 6.69], [4.41, 5.78, 6.86], [3.05, 0.22, 7.76], [5.23, 0.1, 7.77], [5.24, 3.9, 7.59], [3.13, 5.96, 8.2], [3.12, 2.04, 8.16], [3.18, 4.07, 8.3], [4.57, 1.87, 9.24], [1.67, 6.19, 9.21], [4.43, 6.3, 9.42], [1.84, 2.04, 9.41], [0.49, 4.06, 10.42], [2.72, 3.9, 10.72], [2.72, 0.14, 10.73], [0.31, 2.13, 10.63], [0.37, 5.93, 10.64], [0.5, 0.27, 10.97], [1.93, 5.84, 11.84], [4.39, 2.37, 11.96], [1.7, 2.36, 12.04], [4.62, 5.86, 12.15], [3.15, 0.26, 13.13], [0.06, 0.04, 13.34], [0.1, 3.84, 13.34], [3.06, 5.91, 13.34], [3.02, 2.12, 13.34], [3.19, 4.06, 13.55], [4.58, 2.07, 14.53], [1.71, 6.17, 14.61], [4.41, 6.17, 14.74], [1.89, 2.07, 14.83], [0.5, 4.06, 15.8], [2.79, 3.84, 16.02], [2.76, 0.04, 16.02], [0.33, 2.12, 16.02], [0.37, 5.91, 16.02], [0.46, 0.26, 16.23], [1.92, 5.86, 17.2], [4.37, 2.37, 17.29], [1.68, 2.37, 17.42], [4.62, 5.86, 17.5], [3.15, 0.26, 18.48], [0.06, 0.04, 18.69], [0.1, 3.84, 18.69], [3.06, 5.91, 18.69], [3.02, 2.12, 18.69], [3.19, 4.06, 18.9], [4.58, 2.07, 19.9], [1.72, 6.17, 19.97], [4.41, 6.17, 20.1], [1.89, 2.07, 20.17], [0.51, 4.06, 21.18], [2.8, 3.83, 21.35], [2.76, 0.04, 21.35], [0.34, 2.11, 21.37], [0.38, 5.92, 21.37], [0.47, 0.26, 21.59], [1.94, 5.88, 22.55], [4.4, 2.34, 22.66], [1.7, 2.37, 22.75], [4.64, 5.88, 22.86], [3.14, 0.26, 23.91], [0.09, 0.0, 24.05], [0.12, 3.82, 24.04], [3.05, 5.91, 24.03], [3.01, 2.13, 24.04], [3.23, 4.06, 24.22], [4.51, 2.07, 25.27], [4.37, 6.12, 25.45], [1.99, 2.18, 43.71], [2.01, 5.94, 43.65], [2.91, 0.27, 42.74], [2.97, 4.06, 42.7], [0.5, 2.19, 42.61], [0.51, 5.95, 42.58], [0.26, 0.28, 42.71], [0.16, 4.06, 42.78], [4.3, 6.01, 41.54], [1.6, 2.26, 41.19], [4.34, 2.12, 41.44], [1.56, 5.88, 41.11], [0.31, 4.05, 39.97], [0.28, 0.3, 40.01], [3.06, 5.96, 40.0], [3.01, 2.17, 40.0], [3.17, 4.07, 39.99], [2.91, 0.27, 40.03], [1.66, 2.24, 38.66], [4.51, 6.06, 38.78], [1.84, 5.89, 38.53], [4.35, 2.07, 38.66], [3.0, 0.27, 37.34], [3.04, 4.06, 37.34], [0.32, 2.17, 37.34], [0.36, 5.96, 37.34], [0.44, 0.27, 37.33], [0.2, 4.06, 37.34], [4.31, 6.05, 36.09], [1.76, 2.26, 36.09], [4.45, 2.07, 35.92], [1.62, 5.86, 35.92], [0.34, 4.06, 34.67], [0.31, 0.26, 34.67], [3.05, 5.96, 34.67], [3.02, 2.16, 34.67], [3.17, 4.06, 34.67], [2.86, 0.26, 34.67], [1.58, 2.24, 33.42], [4.49, 6.05, 33.42], [1.79, 5.86, 33.25], [4.28, 2.06, 33.25], [3.0, 0.26, 32.01], [3.04, 4.05, 32.0], [0.32, 2.15, 32.01], [0.36, 5.95, 32.01], [0.44, 0.25, 32.0], [0.2, 4.05, 32.01], [4.32, 6.04, 30.77], [1.76, 2.22, 30.78], [4.45, 2.05, 30.61], [1.62, 5.87, 30.61], [0.33, 4.05, 29.34], [0.3, 0.24, 29.34], [3.06, 5.94, 29.36], [3.02, 2.15, 29.36], [3.15, 4.05, 29.41], [2.9, 0.25, 29.33], [1.59, 2.26, 28.13], [4.49, 5.96, 28.11], [1.79, 5.84, 27.96], [4.28, 2.13, 27.94], [2.97, 0.24, 26.7], [3.03, 4.02, 26.71], [0.36, 2.13, 26.69], [0.39, 5.94, 26.69], [0.41, 0.25, 26.82], [0.28, 4.05, 26.65], [1.85, 2.13, 25.49], [1.69, 6.02, 25.31]], "relaxed_positions_A": [[4.18, 2.32, 6.69], [4.41, 5.78, 6.86], [3.05, 0.22, 7.76], [5.23, 0.1, 7.77], [5.24, 3.9, 7.59], [3.13, 5.96, 8.2], [3.12, 2.04, 8.16], [3.18, 4.07, 8.3], [4.57, 1.87, 9.24], [1.67, 6.19, 9.21], [4.43, 6.3, 9.42], [1.84, 2.04, 9.41], [0.49, 4.06, 10.42], [2.72, 3.9, 10.72], [2.72, 0.14, 10.73], [0.31, 2.13, 10.63], [0.37, 5.93, 10.64], [0.5, 0.27, 10.97], [1.93, 5.84, 11.84], [4.39, 2.37, 11.96], [1.7, 2.36, 12.04], [4.62, 5.86, 12.15], [3.15, 0.26, 13.13], [0.06, 0.04, 13.34], [0.1, 3.84, 13.34], [3.06, 5.91, 13.34], [3.02, 2.12, 13.34], [3.19, 4.06, 13.55], [4.58, 2.07, 14.53], [1.71, 6.17, 14.61], [4.41, 6.17, 14.74], [1.89, 2.07, 14.83], [0.5, 4.06, 15.8], [2.79, 3.84, 16.02], [2.76, 0.04, 16.02], [0.33, 2.12, 16.02], [0.37, 5.91, 16.02], [0.46, 0.26, 16.23], [1.92, 5.86, 17.2], [4.37, 2.37, 17.29], [1.68, 2.37, 17.42], [4.62, 5.86, 17.5], [3.15, 0.26, 18.48], [0.06, 0.04, 18.69], [0.1, 3.84, 18.69], [3.06, 5.91, 18.69], [3.02, 2.12, 18.69], [3.19, 4.06, 18.9], [4.59, 2.07, 19.88], [1.72, 6.18, 19.97], [4.41, 6.17, 20.1], [1.89, 2.06, 20.18], [0.5, 4.06, 21.15], [2.79, 3.83, 21.37], [2.75, 0.04, 21.37], [0.33, 2.11, 21.37], [0.37, 5.91, 21.37], [0.48, 0.26, 21.6], [1.94, 5.86, 22.54], [4.38, 2.36, 22.66], [1.69, 2.38, 22.75], [4.64, 5.87, 22.88], [3.11, 0.25, 23.89], [0.08, -0.01, 24.07], [0.1, 3.81, 24.07], [3.03, 5.91, 24.05], [3.0, 2.13, 24.05], [3.22, 4.06, 24.24], [4.5, 2.05, 25.27], [4.34, 6.15, 25.46], [1.97, 2.18, 43.76], [1.98, 5.95, 43.7], [2.88, 0.27, 42.79], [2.95, 4.06, 42.76], [0.47, 2.19, 42.66], [0.48, 5.96, 42.63], [0.24, 0.29, 42.76], [0.13, 4.06, 42.83], [4.28, 6.01, 41.59], [1.58, 2.26, 41.24], [4.31, 2.13, 41.49], [1.53, 5.88, 41.16], [0.28, 4.06, 40.02], [0.26, 0.3, 40.06], [3.04, 5.97, 40.06], [2.99, 2.18, 40.06], [3.14, 4.07, 40.04], [2.88, 0.27, 40.08], [1.64, 2.25, 38.71], [4.49, 6.06, 38.84], [1.81, 5.89, 38.58], [4.32, 2.08, 38.71], [2.97, 0.28, 37.39], [3.01, 4.07, 37.39], [0.3, 2.17, 37.39], [0.34, 5.97, 37.39], [0.42, 0.27, 37.39], [0.18, 4.07, 37.39], [4.29, 6.05, 36.14], [1.73, 2.26, 36.14], [4.42, 2.08, 35.97], [1.59, 5.87, 35.97], [0.31, 4.07, 34.72], [0.28, 0.26, 34.72], [3.03, 5.96, 34.72], [2.99, 2.16, 34.72], [3.15, 4.06, 34.72], [2.84, 0.26, 34.72], [1.56, 2.25, 33.47], [4.46, 6.05, 33.48], [1.77, 5.87, 33.3], [4.25, 2.06, 33.3], [2.97, 0.26, 32.06], [3.01, 4.05, 32.05], [0.3, 2.16, 32.06], [0.34, 5.95, 32.06], [0.42, 0.26, 32.05], [0.18, 4.05, 32.06], [4.29, 6.05, 30.81], [1.74, 2.23, 30.81], [4.43, 2.05, 30.64], [1.59, 5.87, 30.64], [0.31, 4.05, 29.39], [0.27, 0.24, 29.39], [3.03, 5.94, 29.39], [2.99, 2.16, 29.39], [3.13, 4.05, 29.44], [2.86, 0.25, 29.35], [1.56, 2.28, 28.15], [4.47, 5.97, 28.14], [1.77, 5.82, 27.97], [4.25, 2.13, 27.96], [2.95, 0.25, 26.74], [3.0, 4.03, 26.74], [0.33, 2.13, 26.72], [0.36, 5.95, 26.72], [0.39, 0.25, 26.85], [0.23, 4.05, 26.64], [1.82, 2.13, 25.51], [1.65, 6.03, 25.3]], "largest_force_eV_per_A": 0.04}, "notes_on_the_results": {"warnings": ["BiAlO₃'s bare levels, and so the dipole, are those of its partly filled plane, and may be far from a real surface's. So may the line-up, where the crystals hardly bond.", "LaAlO₃'s bare levels, and so the dipole, are those of its partly filled plane, and may be far from a real surface's. So may the line-up, where the crystals hardly bond.", "The comparison with measurements had no search of the whole zone, and took every spin–orbit shift from r²SCAN, so it doesn't test how the edges of BiAlO₃ and LaAlO₃ are found here.", "Another pair of endings ties with the first, in this ranking or in the potential's alone, so its values could have come first."], "why_null": "Values of bare_ionisation_energy_eV, bare_electron_affinity_eV, work_of_separation_J_per_m2, interface_dipole_eV and other_endings that aren't known to be sound are left out."}, "run_times": ["structure search with the learned potential PET-MAD and D3 (140 atoms): 689 s on 16 vCPUs (Intel Xeon).", "r²SCAN+rVV10 potentials and edges of a bulk crystal in our DFT code, 2 runs (10 atoms): 5 to 9 s each on 16 vCPUs (AMD EPYC, Intel Xeon).", "HSE06 band edges of a bulk crystal in our DFT code, 2 runs (10 atoms): 6 to 10 s each on 16 vCPUs (AMD EPYC).", "r²SCAN+rVV10 relaxation of a slab in our DFT code, 8 runs (70 to 140 atoms): 38 to 464 s each on 16 vCPUs (AMD EPYC).", "r²SCAN+rVV10 single point of a slab in our DFT code, 8 runs (70 to 140 atoms): 41 to 122 s each on 16 vCPUs (AMD EPYC, Intel Xeon).", "HSE06 band edges of BiAlO₃, at listed points and over the zone, in our DFT code (10 atoms): 27 s on 16 vCPUs (AMD EPYC).", "HSE06 band edges of BiAlO₃ over the zone, without and with spin–orbit coupling, each started from r²SCAN, in our DFT code (10 atoms): 549 s on 16 vCPUs (Intel Xeon).", "HSE06 band edges of LaAlO₃, at listed points and over the zone, in our DFT code (10 atoms): 15 s on 16 vCPUs (AMD EPYC)."]}